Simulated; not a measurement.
{"formula": "MgSb2S4", "space_group": "C2/m", "property": "Bader charges", "method": {"name": "r²SCAN+rVV10, with Bader's analysis of the density", "program": "our DFT code", "known_error": "In our tests on over 100 crystals, our DFT code's and VASP's mean charges of an element differed by 0.01 e in the median, and by about 0.3 e at most, in perchlorates, where our DFT code's match a calculation with all the electrons."}, "notes": ["Sites are numbered by element in the order of the structure's list, and are given only where an element's atoms differ by 0.05 e or more.", "A Bader charge is not an oxidation state: in a salt it's usually smaller, and in an alloy it also counts how the atoms share the space.", "Our own script averages the atoms' charges, and gives any maximum of the density on a bond between two like atoms of a non-metal or metalloid to those atoms.", "The values leave out spin–orbit coupling.", "The remaining notes are on the crystal's structure and ground state.", "The gap in r²SCAN+rVV10 is typically 20 to 30% too narrow, by our tests."], "values": {"mean_charges_e": {"Mg": 1.7, "Sb": 1.28, "S": -1.06}, "charges_of_unlike_sites_e": {"S1": -0.98, "S2": -1.15}, "mean_basin_volumes_Å3": {"Mg": 5.6, "Sb": 24.0, "S": 29.5}}, "structure": {"cell": {"a": 12.53, "b": 3.787, "c": 8.035, "beta": 108.56}, "sites": [["Mg", "2a", 0, 0, 0], ["Sb", "4i", 0.2471, 0, 0.7596], ["S", "4i", 0.1374, 0, 0.3163], ["S", "4i", 0.377, 0, 0.0636]], "relaxed_in": "r²SCAN+rVV10", "starting_structure": "a guess, made by putting other elements into another crystal's structure, and relaxing or resizing it with learned potentials"}, "ground_state": {"method": "r²SCAN+rVV10", "program": "our DFT code", "energy_above_hull_meV_per_atom": 9, "magnetic_order": "none"}, "notes_on_the_results": {"notes": ["The basins leave out 5% of the cell, where the density is under 0.001 electrons per bohr³."]}, "run_times": {"this_property": ["Our DFT code, r²SCAN+rVV10 single point with Bader charges (7 atoms, 225 k-points): 15 s on 4 vCPUs (AMD EPYC)."]}}